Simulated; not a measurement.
{"series": "Single impacts of F at 5 eV on a free monolayer of h-BN, along the normal", "what_changes": "the aim", "about": "These values are gathered from the members' own records, and the series may have further members that aren't given here. A pair of members is compared in the methods that have both. The methods disagree on it if two put it in opposite orders, each by more than any stated margin, and it's otherwise too close to tell if one is within that margin. Signs are counted likewise. A percentage is null where the mean size is within the margin. Agreement between methods doesn't show that they're right.", "quantities": [{"quantity": "the projectile's greatest depth beneath the host's highest atom, in Å", "methods_and_checks": ["Each value is from one trajectory of a neutral atom into a slab at rest, by Born–Oppenheimer dynamics in VASP in the functional that is named. It hasn't been checked against measurements."], "members": [{"member": "a point 0.1 Å from the highest B atom", "note": "Its own record lists a doubt.", "r²SCAN": -1.23}, {"member": "point 1 of an evenly scattered sequence", "r²SCAN": -1.09}]}, {"quantity": "the greatest kinetic energy of any of the slab's atoms, in eV", "methods_and_checks": ["Each value is from one trajectory of a neutral atom into a slab at rest, by Born–Oppenheimer dynamics in VASP in the functional that is named. It hasn't been checked against measurements."], "members": [{"member": "a point 0.1 Å from the highest B atom", "note": "Its own record lists a doubt.", "r²SCAN": 3.13}, {"member": "point 1 of an evenly scattered sequence", "r²SCAN": 2.9}]}, {"quantity": "the potential energy at the step with the greatest force on the projectile, in eV", "methods_and_checks": ["Single points in VASP on structures from one r²SCAN trajectory for each member, counted from the slab at rest and the projectile far away. All the methods share those structures, and what an impact leaves is partly chance, so their agreement doesn't make a jump between members a trend. No such energy has been checked against a measurement."], "members": [{"member": "a point 0.1 Å from the highest B atom", "note": "Its own record lists a doubt.", "r²SCAN": 3.3, "r²SCAN+rVV10": 3.23, "PBEsol": 2.74, "RPBE": 3.68, "HSE06": 3.61}, {"member": "point 1 of an evenly scattered sequence", "r²SCAN": 2.25, "r²SCAN+rVV10": 2.18, "PBEsol": 1.73, "RPBE": 2.69, "HSE06": 2.42}], "agreement": {"margin": 0.2, "all methods": {"on_each_member's_sign": {"agree": 2, "disagree": 0}, "on_each_pair's_order": {"agree": 1, "disagree": 0}}, "r²SCAN+rVV10 against r²SCAN": {"on_each_member's_sign": {"agree": 2, "disagree": 0}, "on_each_pair's_order": {"agree": 1, "disagree": 0}, "mean_difference": -0.07, "mean_absolute_difference_as_percent_of_the_mean_size": 2.5, "mean_absolute_difference_in_changes_between_members_as_percent_of_their_mean_size": 0.0}, "PBEsol against r²SCAN": {"on_each_member's_sign": {"agree": 2, "disagree": 0}, "on_each_pair's_order": {"agree": 1, "disagree": 0}, "mean_difference": -0.54, "mean_absolute_difference_as_percent_of_the_mean_size": 19.5, "mean_absolute_difference_in_changes_between_members_as_percent_of_their_mean_size": 3.8}, "RPBE against r²SCAN": {"on_each_member's_sign": {"agree": 2, "disagree": 0}, "on_each_pair's_order": {"agree": 1, "disagree": 0}, "mean_difference": 0.41, "mean_absolute_difference_as_percent_of_the_mean_size": 14.8, "mean_absolute_difference_in_changes_between_members_as_percent_of_their_mean_size": 5.7}, "HSE06 against r²SCAN": {"on_each_member's_sign": {"agree": 2, "disagree": 0}, "on_each_pair's_order": {"agree": 1, "disagree": 0}, "mean_difference": 0.24, "mean_absolute_difference_as_percent_of_the_mean_size": 8.6, "mean_absolute_difference_in_changes_between_members_as_percent_of_their_mean_size": 13.3}}}]}